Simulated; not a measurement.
{"series": "Pairs of a vacancy of Ga with a defect on a site of As in In0.5Ga0.5As ordered in (001) planes, at the charge 0", "what_changes": "the partner", "about": "These values are gathered from the members' own records, and the series may have further members that aren't given here. A pair of members is compared in the methods that have both. The methods disagree on it if two put it in opposite orders, each by more than any stated margin, and it's otherwise too close to tell if one is within that margin. Signs are counted likewise. A percentage is null where the mean size is within the margin. Agreement between methods doesn't show that they're right.", "quantities": [{"quantity": "the relaxation volume, in Å³", "methods_and_checks": ["Plane-wave PAW DFT, from supercells' stresses, with each method on its own lattice. Against measurements, and as a share of their mean size, HSE06 missed the volumes of 12 dopants in Si, Ge, GaAs and diamond by 20% on average, the pressure shifts of 16 levels in Si, Ge, GaAs and InP by 19%, and the traceless dipoles of 6 defects in Si and diamond by 26%, with every clear sign right. Most of those levels' shifts are largely the band's own. No other host was checked, and so no oxide or nitride."], "members": [{"member": "S on a site of As", "HSE06": -6.7, "DD-r²SCAN": -10.4, "HSEsol": -16.1}, {"member": "a vacancy of As", "HSE06": 2.6, "DD-r²SCAN": 2.3, "r²SCAN": 1.9}], "agreement": {"margin": 0.7, "all methods": {"on_each_member's_sign": {"agree": 2, "disagree": 0}, "on_each_pair's_order": {"agree": 1, "disagree": 0}}, "DD-r²SCAN against HSE06": {"on_each_member's_sign": {"agree": 2, "disagree": 0}, "on_each_pair's_order": {"agree": 1, "disagree": 0}, "mean_difference": -2.0, "mean_absolute_difference_as_percent_of_the_mean_size": 43.0, "mean_absolute_difference_in_changes_between_members_as_percent_of_their_mean_size": 36.6}}}]}